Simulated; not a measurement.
{"formula": "Sr2HgO2At2", "space_group": "C2/m", "property": "band gap", "method": {"name": "HSE06, without phonons or spin–orbit coupling, but for the values that name the coupling", "program": "dft", "known_error": "We have no test against measurement on compounds of Po or At, and in our tests on 56 of Tl, Pb or Bi, HSE06 without spin–orbit coupling missed the measured gap by 0.5 eV on average, and was usually too wide."}, "notes": ["The change that spin–orbit coupling makes to the gap is from HSE06 made self-consistent with it.", "In our tests on 16 gaps under 4 eV, HSE06 with the coupling was 0.2 eV narrower than measured on average, and it can be 1 eV narrower in an ionic crystal.", "Coordinates of k are in the reciprocal axes of the conventional cell.", "The remaining notes are on the crystal's structure and ground state.", "Nearly all the compounds of At from which the hull is built are copies of like elements' compounds, so a missing competing phase is likelier than usual.", "Spin–orbit coupling, left out unless a result names it, is strong in At. In our r²SCAN tests it raised four astatides' formation energies by 0.2 eV per At atom, lowered KAtF₄'s by as much, and narrowed the astatides' gaps by up to 0.9 eV."], "structure": {"cell": {"a": 12.215, "b": 4.249, "c": 8.741, "beta": 123.48}, "sites": [["Sr", "4i", 0.2023, 0, 0.7942], ["Hg", "2a", 0, 0, 0], ["O", "4i", 0.1871, 0, 0.0644], ["At", "4i", 0.4221, 0, 0.6396]], "relaxed_in": "r²SCAN+rVV10", "starting_structure": "a guess, made by putting other elements into another crystal's structure, with its cell estimated from like compounds, by learned potentials and a fit to DFT's volumes"}, "values": {"band_gap_eV": 2.92, "gap_type": "indirect", "valence_top_at": "zone-boundary point k = (1, 0, 0)", "conduction_bottom_at": "Γ", "least_direct_gap_eV": 3.37, "least_direct_gap_at": "Γ", "band_gap_with_spin_orbit_eV": 2.19, "least_direct_gap_with_spin_orbit_eV": 2.61}, "ground_state": {"method": "r²SCAN+rVV10", "program": "dft", "energy_above_hull_meV_per_atom": 0, "band_gap_eV": 2.45, "band_gap_with_spin_orbit_eV": 1.8, "magnetic_order": "none"}, "run_times": {"this_property": ["HSE06 single point with band energies (7 atoms, 72 k-points, bands at 4 k-points): 37 s on 16 vCPUs (Intel Xeon).", "HSE06 single point (7 atoms, 24 k-points): 17 s on 16 vCPUs (Intel Xeon).", "HSE06+SOC single point (7 atoms, 24 k-points): 2.1 min on 16 vCPUs (Intel Xeon).", "Together these used 48 vCPU-minutes."]}}